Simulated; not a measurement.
{"material": "Pnma GdScO₃(001) on Pm-3m KNiF₃(110)", "family": "junctions of semiconductors and insulators", "design": {"substrate": "KNiF3", "film": "GdScO3", "fit": 1}, "method": "One abrupt interface between two stoichiometric slabs in vacuum, at 0 K, with the film strained to the substrate. Indices are on the axes of each space group's standard setting. Each crystal was relaxed beforehand in r²SCAN+rVV10 in VASP. The learned potential PET-MAD ranked its faces and endings, and with D3 chose the arrangement, and but for magnetic metals and some other magnets set the film's thinning and inner displacements and each slab's far face, which DFT holds as they are. r²SCAN+rVV10 in our DFT code (PAW, 480 eV, dipole correction) relaxed up to 6 Å on each side of the interface, and the same atoms of each slab alone, for up to three pairs of endings. The values are those of the pair with the highest work of separation less the cost of its two cuts, which is the potential's less what the bare slabs gain in DFT. Band edges are those of the unstrained bulk crystals in HSE06, plus any spin–orbit shift from r²SCAN in VASP, lined up by the atoms' potentials in each slab's middle, and followed to the interface along any field there.", "check_against_measurements": {"summary": "The valence offsets were compared with published measurements on 103 pairs, whatever face was measured, and the conduction offsets on 40, many of them derived from measured gaps. They were 0.91 and 0.93 eV off (root mean square). Half of the valence offsets were within 0.38 eV, but 19 missed by over 1 eV, and the worst by 3.9 eV. Sorted afterwards, those with a face that is said to be made neutral by a partly filled plane, or with a warning of a field, did no better than predicting no change, and those with a gap of over 6 eV were about 1.2 eV off. The work and the dipole are unchecked. About a fifth of the library was added after this comparison: most of its magnets, ordered alloys and semimetals, every crystal of over 24 atoms, and those with Pr, Nd or a noble gas.", "properties": {"valence offset": {"bar": "missed, with a mean error in a change of 0.92 eV, against a bar of 0.35 and 1.76 for predicting no change", "least_change_taken_as_resolved": "0.95 eV"}, "conduction offset": {"bar": "missed, with a mean error in a change of 0.70 eV, against a bar of 0.35 and 1.42 for predicting no change", "least_change_taken_as_resolved": "0.95 eV"}}}, "known_limit": "Where our DFT code holds a lanthanide's 4f shell in the core, it uses pslibrary's PAW files with an added f projector. That projector was set by agreement with VASP, so a repeat in VASP isn't wholly independent. Our DFT code often warns that a k-mesh, which is shifted off Γ, lacks the crystal's symmetry. For 107 bulk crystals with that warning, the HSE06 gaps were within 0.1 eV of VASP's. Its effect on the slabs is untested.", "warnings": ["HSE06 can miss a magnet's gap by over 1 eV. It makes those of iron(III)'s and chromium(III)'s oxides too wide, and those of manganese(II)'s compounds too narrow.", "The 4f electrons of Gd are held in the core, as for a trivalent atom, by pslibrary's PAW files with an added f projector that was set by agreement with VASP.", "Nothing tests how far the two crystals would react in time, or whether this interface could be grown. Other faces, endings or oxygen contents can give very different values."], "caution": "Some of these results are doubtful; see the notes after them.", "substrate": {"formula": "KNiF3", "space_group": "Pm-3m", "lattice_lengths_A": [3.974, 3.974, 3.974], "face": "(110)", "cells_in_the_ending": 1, "outer_planes_before_relaxing": "F₂, K₂Ni₂F₂ at 1.4 Å, F₄ at 2.8 Å (the cut goes through a plane of F₄, and leaves it partly filled, with F₂)", "on_the_relaxed_bare_face": "each element's outermost atom lies at a depth of 0.0 Å for F, 1.0 Å for K and 1.2 Å for Ni", "space_group_note": "The group is that without the spins. The cell was relaxed in a magnetic order of lower symmetry.", "hse06_gap_eV": 6.24, "r2scan_rvv10_gap_without_spin_orbit_coupling_eV": 3.26, "spin_orbit_coupling_included": false, "bare_ionisation_energy_eV": 8.72, "bare_electron_affinity_eV": 2.47}, "film": {"formula": "GdScO3", "space_group": "Pnma", "lattice_lengths_A": [5.74, 7.91, 5.451], "face": "(001)", "cells_in_the_ending": 1, "outer_planes_before_relaxing": "O₂, O at 0.4 Å, Gd₂Sc₂ at 1.0 Å, O at 1.7 Å", "on_the_relaxed_bare_face": "each element's outermost atom lies at a depth of 0.0 Å for O, 0.8 Å for Gd and 0.8 Å for Sc", "note": "The lattice lengths are the unstrained crystal's, and the bare levels the strained film's.", "hse06_gap_eV": 6.28, "r2scan_rvv10_gap_without_spin_orbit_coupling_eV": 5.03, "spin_orbit_coupling_included": true, "bare_ionisation_energy_eV": 6.8, "bare_electron_affinity_eV": 0.51}, "fit": "1 cell of GdScO₃(001) on 1 of KNiF₃(110), with [100] along [1-10], in 44.7 Å² and 140 atoms; the film is strained by +0.5% and −2.1% in the plane and +0.6% along its normal", "values": {"valence_offset_eV": 1.51, "conduction_offset_eV": 1.55, "work_of_separation_J_per_m2": 2.36, "shortest_distance_across_A": 1.97, "interface_dipole_eV": -0.41, "alignment": "staggered (type II), with the lower conduction edge in KNiF₃ and the higher valence edge in GdScO₃"}, "standard_errors": {}, "definitions": {"valence_offset_eV": "The film's valence edge less the substrate's.", "conduction_offset_eV": "The film's conduction edge less the substrate's.", "work_of_separation_J_per_m2": "The energy to part the interface into two relaxed slabs, with the film still strained.", "shortest_distance_across_A": "The shortest distance between an atom of the substrate and one of the film.", "interface_dipole_eV": "How far joining raises the film's levels against the substrate's, from where a common vacuum level puts them."}, "search": ["the learned potential PET-MAD, with D3's dispersion, relaxed 32 placings, and has a work of separation of 2.30 J/m² for this one", "KNiF₃ ends, before relaxing and in one cell of its face, in F₂, K₂Ni₂F₂ at 1.4 Å, F₄ at 2.8 Å (the cut goes through a plane of F₄, and leaves it partly filled, with F₂)", "GdScO₃ ends, before relaxing and in one cell of its face, in O₂, O at 0.4 Å, Gd₂Sc₂ at 1.0 Å, O at 1.7 Å", "the potential has no spin, and was given Mg in place of Ni and Y in place of Gd"], "other_endings": [], "bonding": "shortest distance across 1.97 Å (O–Ni, the film's atom first); contacts within 1.17 times their covalent radii and 0.7 Å of both atoms' shortest: O–Ni 4.5 per nm² at 1.97 Å, Sc–F 4.5 per nm² at 2.10 Å, Gd–F 9.0 per nm² at 2.40–2.93 Å, O–K 2.2 per nm² at 2.53 Å", "magnetism": ["bulk KNiF₃ is antiferromagnetic, with 1.7 µB on Ni, which came lowest from 4 collinear starts in VASP's r²SCAN before it was relaxed, by 38 meV for each magnetic atom; longer and non-collinear orders weren't tried, and the real crystal's may differ", "in our DFT code's spheres, which differ from VASP's, its magnetic atoms nearest the interface have 1.7 µB on Ni, against 1.6 µB on Ni at the bare face; inside the slab they have 1.7 µB on Ni", "KNiF₃'s cells are counted as magnetic ones, and its slab's moments needn't cancel", "with spins started as in the bulk, the joined cell has 0.0 µB, and its parts 0.0"], "moments_of_the_structures_atoms_bohr_magnetons": [0.05, -0.05, 0.0, 1.62, 0.0, 0.0, -1.62, -0.0, 0.01, -0.02, -0.01, 0.02, 0.0, 1.67, 0.0, 0.0, -1.67, -0.0, 0.0, 0.0, -0.0, -0.0, -0.0, 1.68, -0.0, 0.0, -1.68, -0.0, 0.0, -0.0, -0.0, 0.0, -0.0, 1.68, -0.0, 0.0, -1.68, 0.0, 0.0, -0.0, -0.0, 0.0, 0.0, 1.67, -0.0, -0.0, -1.67, 0.0, -0.0, 0.0, 0.0, -0.0, -0.0, 1.67, -0.0, 0.0, -1.67, 0.0, -0.01, -0.0, 0.01, 0.0, -0.0, 1.66, -0.0, -0.0, -1.66, 0.0, -0.04, 0.04, 0.0, -0.0, -0.0, 0.0, 0.0, -0.0, 0.0, 0.0, 0.0, -0.0, 0.0, -0.0, -0.0, 0.0, 0.0, 0.0, 0.0, -0.0, -0.0, -0.0, -0.0, -0.0, -0.0, -0.0, 0.0, 0.0, -0.0, -0.0, -0.0, 0.0, -0.0, -0.0, -0.0, 0.0, 0.0, -0.0, 0.0, -0.0, -0.0, 0.0, -0.0, 0.0, -0.0, -0.0, 0.0, -0.0, 0.0, -0.0, -0.0, 0.0, -0.0, 0.0, -0.0, -0.0, 0.0, -0.0, -0.0, -0.0, -0.0, 0.0, -0.0, 0.0, 0.0, 0.0, 0.0, -0.0, -0.0, -0.0, -0.06, 0.06], "structure": {"cell_A": [[5.62, 0.0, 0.0], [0.0, 7.948, 0.0], [0.0, 0.0, 51.2]], "symbols": "F F K Ni F K Ni F F F F F K Ni F K Ni F F F F F K Ni F K Ni F F F F F K Ni F K Ni F F F F F K Ni F K Ni F F F F F K Ni F K Ni F F F F F K Ni F K Ni F F F O O O Gd Sc Sc Gd O O O O O O Gd Sc Sc Gd O O O O O O Gd Sc Sc Gd O O O O O O Gd Sc Sc Gd O O O O O O Gd Sc Sc Gd O O O O O O Gd Sc Sc Gd O O O O O O Gd Sc Sc Gd O O O", "substrate_atoms": 70, "positions_from_the_learned_potential_A": [[4.23, 3.98, 6.61], [4.23, 0.0, 6.61], [2.95, 1.99, 7.61], [5.57, 3.98, 7.91], [0.22, 5.96, 7.81], [2.95, 5.96, 7.61], [5.57, 0.0, 7.91], [0.22, 1.99, 7.81], [1.54, 0.0, 9.07], [4.31, 0.0, 9.35], [1.54, 3.97, 9.07], [4.32, 3.97, 9.35], [0.03, 5.96, 10.65], [2.82, 0.0, 10.61], [2.8, 1.99, 10.62], [0.03, 1.98, 10.65], [2.82, 3.97, 10.61], [2.8, 5.96, 10.62], [4.22, 3.97, 12.02], [1.4, 3.97, 12.02], [4.22, 0.0, 12.02], [1.4, 0.0, 12.02], [2.81, 1.99, 13.42], [0.0, 3.97, 13.42], [0.0, 5.96, 13.42], [2.81, 5.96, 13.42], [0.0, 0.0, 13.42], [0.0, 1.99, 13.42], [1.4, 0.0, 14.83], [4.22, 0.0, 14.83], [1.4, 3.97, 14.83], [4.22, 3.97, 14.83], [0.0, 5.96, 16.23], [2.81, 0.0, 16.23], [2.81, 1.99, 16.23], [0.0, 1.99, 16.23], [2.81, 3.97, 16.23], [2.81, 5.96, 16.23], [4.22, 3.97, 17.64], [1.4, 3.97, 17.64], [4.22, 0.0, 17.64], [1.4, 0.0, 17.64], [2.81, 1.99, 19.04], [0.0, 3.97, 19.04], [0.0, 5.96, 19.04], [2.81, 5.96, 19.04], [0.0, 0.0, 19.04], [0.0, 1.99, 19.04], [1.39, 7.93, 20.48], [4.21, 7.93, 20.45], [1.39, 3.99, 20.48], [4.21, 3.99, 20.44], [5.6, 5.96, 21.8], [2.81, 0.01, 21.84], [2.8, 1.98, 21.79], [0.0, 1.98, 21.78], [2.82, 3.96, 21.84], [2.79, 5.96, 21.9], [4.26, 3.87, 23.22], [1.43, 3.86, 23.32], [4.26, 0.1, 23.23], [1.42, 0.11, 23.32], [2.85, 1.98, 24.5], [0.01, 4.01, 24.71], [5.6, 5.96, 24.45], [2.64, 5.95, 24.5], [0.01, 7.91, 24.71], [5.53, 1.98, 25.1], [4.04, 7.55, 25.87], [4.04, 4.37, 25.87], [4.88, 0.16, 44.58], [4.87, 3.8, 44.59], [3.09, 5.96, 44.34], [0.18, 1.99, 43.85], [3.01, 4.02, 43.8], [3.01, 7.89, 43.8], [5.38, 5.96, 43.8], [2.45, 1.98, 43.57], [1.2, 7.39, 42.69], [1.19, 4.53, 42.69], [3.89, 7.48, 42.05], [3.88, 4.42, 42.05], [5.3, 1.98, 41.77], [2.47, 5.95, 41.23], [0.03, 3.99, 41.08], [0.03, 7.92, 41.08], [3.17, 1.99, 40.94], [0.32, 5.96, 40.36], [1.69, 0.59, 39.99], [1.7, 3.38, 39.99], [4.5, 0.57, 39.45], [4.5, 3.4, 39.44], [3.1, 5.96, 39.06], [0.34, 1.98, 38.48], [2.82, 3.97, 38.35], [2.82, 7.94, 38.35], [5.29, 5.96, 38.23], [2.53, 1.98, 37.65], [1.13, 7.37, 37.26], [1.13, 4.54, 37.26], [3.94, 7.37, 36.7], [3.95, 4.54, 36.7], [5.34, 1.98, 36.32], [2.48, 5.96, 35.73], [0.01, 3.97, 35.61], [0.01, 7.95, 35.61], [3.15, 1.98, 35.49], [0.29, 5.96, 34.91], [1.69, 0.57, 34.52], [1.69, 3.4, 34.52], [4.5, 0.57, 33.96], [4.5, 3.4, 33.96], [3.1, 5.96, 33.57], [0.34, 1.98, 32.99], [2.82, 3.97, 32.87], [2.82, 7.94, 32.87], [5.29, 5.96, 32.75], [2.53, 1.98, 32.17], [1.13, 7.37, 31.78], [1.13, 4.54, 31.78], [3.95, 7.37, 31.24], [3.95, 4.54, 31.24], [5.33, 1.99, 30.86], [2.49, 5.95, 30.25], [0.01, 3.97, 30.15], [0.01, 7.95, 30.15], [3.18, 1.98, 30.01], [0.34, 5.96, 29.4], [1.76, 0.47, 29.19], [1.78, 3.51, 29.2], [4.54, 0.56, 28.5], [4.55, 3.42, 28.5], [3.16, 5.96, 28.04], [0.34, 1.98, 27.47], [2.76, 3.95, 27.48], [2.76, 0.02, 27.48], [5.4, 5.96, 27.3], [2.53, 1.99, 27.02], [0.99, 7.67, 26.46], [0.99, 4.25, 26.45]], "relaxed_positions_A": [[4.23, 3.98, 6.61], [4.23, 0.0, 6.61], [2.95, 1.99, 7.61], [5.57, 3.98, 7.91], [0.22, 5.96, 7.81], [2.95, 5.96, 7.61], [5.57, 0.0, 7.91], [0.22, 1.99, 7.81], [1.54, 0.0, 9.07], [4.31, 0.0, 9.35], [1.54, 3.97, 9.07], [4.32, 3.97, 9.35], [0.03, 5.96, 10.65], [2.82, 0.0, 10.61], [2.8, 1.99, 10.62], [0.03, 1.98, 10.65], [2.82, 3.97, 10.61], [2.8, 5.96, 10.62], [4.22, 3.97, 12.02], [1.4, 3.97, 12.02], [4.22, 0.0, 12.02], [1.4, 0.0, 12.02], [2.81, 1.99, 13.42], [0.0, 3.97, 13.42], [0.0, 5.96, 13.42], [2.81, 5.96, 13.42], [0.0, 0.0, 13.42], [0.0, 1.99, 13.42], [1.4, 0.0, 14.83], [4.22, 0.0, 14.83], [1.4, 3.97, 14.83], [4.22, 3.97, 14.83], [0.0, 5.96, 16.23], [2.81, 0.0, 16.23], [2.81, 1.99, 16.23], [0.0, 1.99, 16.23], [2.81, 3.97, 16.23], [2.81, 5.96, 16.23], [4.22, 3.97, 17.64], [1.4, 3.97, 17.64], [4.22, 0.0, 17.64], [1.4, 0.0, 17.64], [2.81, 1.99, 19.04], [0.0, 3.97, 19.04], [0.0, 5.96, 19.04], [2.81, 5.96, 19.04], [0.0, 0.0, 19.04], [0.0, 1.99, 19.04], [1.39, 7.93, 20.46], [4.2, 7.93, 20.42], [1.39, 3.99, 20.46], [4.2, 3.99, 20.42], [5.6, 5.96, 21.81], [2.82, 0.01, 21.86], [2.81, 1.99, 21.76], [0.02, 1.99, 21.82], [2.82, 3.96, 21.86], [2.8, 5.96, 21.87], [4.29, 3.87, 23.2], [1.44, 3.85, 23.31], [4.29, 0.1, 23.2], [1.44, 0.12, 23.31], [2.87, 1.98, 24.5], [0.01, 4.01, 24.75], [5.6, 5.96, 24.41], [2.62, 5.96, 24.49], [0.01, 7.91, 24.75], [5.53, 1.99, 25.12], [4.03, 7.52, 25.88], [4.03, 4.39, 25.88], [4.87, 0.16, 44.64], [4.87, 3.8, 44.64], [3.09, 5.96, 44.39], [0.18, 1.99, 43.91], [3.0, 4.02, 43.86], [3.0, 7.89, 43.85], [5.37, 5.96, 43.85], [2.44, 1.98, 43.63], [1.19, 7.39, 42.74], [1.19, 4.53, 42.75], [3.88, 7.48, 42.11], [3.88, 4.42, 42.1], [5.29, 1.98, 41.82], [2.47, 5.95, 41.29], [0.03, 3.99, 41.13], [0.03, 7.92, 41.13], [3.16, 1.99, 41.0], [0.31, 5.96, 40.41], [1.69, 0.59, 40.04], [1.69, 3.39, 40.04], [4.5, 0.57, 39.5], [4.5, 3.4, 39.5], [3.1, 5.96, 39.11], [0.34, 1.98, 38.53], [2.81, 3.97, 38.41], [2.81, 7.94, 38.41], [5.29, 5.96, 38.29], [2.53, 1.98, 37.7], [1.13, 7.37, 37.32], [1.13, 4.54, 37.32], [3.94, 7.37, 36.76], [3.94, 4.54, 36.76], [5.34, 1.98, 36.37], [2.48, 5.96, 35.79], [0.0, 3.97, 35.67], [0.0, 7.95, 35.67], [3.15, 1.98, 35.54], [0.29, 5.96, 34.96], [1.69, 0.57, 34.58], [1.69, 3.4, 34.58], [4.5, 0.57, 34.01], [4.5, 3.4, 34.01], [3.1, 5.96, 33.63], [0.34, 1.98, 33.05], [2.81, 3.97, 32.92], [2.81, 7.94, 32.92], [5.29, 5.96, 32.8], [2.53, 1.98, 32.22], [1.13, 7.37, 31.83], [1.13, 4.54, 31.83], [3.94, 7.41, 31.27], [3.94, 4.51, 31.27], [5.36, 1.98, 30.86], [2.49, 5.96, 30.28], [0.0, 3.97, 30.19], [0.0, 7.95, 30.19], [3.17, 1.98, 30.05], [0.29, 5.96, 29.46], [1.74, 0.45, 29.18], [1.74, 3.52, 29.18], [4.53, 0.51, 28.52], [4.53, 3.46, 28.52], [3.12, 5.96, 28.03], [0.34, 1.98, 27.48], [2.76, 3.95, 27.49], [2.76, 0.02, 27.49], [5.38, 5.96, 27.34], [2.58, 1.98, 27.02], [0.99, 7.68, 26.44], [0.99, 4.24, 26.44]], "largest_force_eV_per_A": 0.076}, "notes_on_the_results": {"warnings": ["KNiF₃'s bare levels, and so the dipole, are those of its partly filled plane, and may be far from a real surface's. So may the line-up, where the crystals hardly bond."]}, "run_times": ["structure search with the learned potential PET-MAD and D3 (140 atoms): 418 s on 16 vCPUs (AMD EPYC).", "r²SCAN+rVV10 potentials and edges of a bulk crystal in our DFT code (10 atoms): 12 s on 16 vCPUs (Intel Xeon).", "HSE06 band edges of a bulk crystal in our DFT code (10 atoms): 20 s on 16 vCPUs (AMD EPYC).", "r²SCAN+rVV10 potentials and edges of a bulk crystal in our DFT code (20 atoms): 10 s on 16 vCPUs (AMD EPYC).", "HSE06 band edges of a bulk crystal in our DFT code (20 atoms): 62 s on 60 vCPUs (AMD EPYC).", "r²SCAN+rVV10 relaxation of a slab in our DFT code, 2 runs (70 to 140 atoms): 181 to 2,519 s each on 16 vCPUs (AMD EPYC).", "r²SCAN+rVV10 single point of a slab in our DFT code, 2 runs (70 to 140 atoms): 132 to 2,050 s each on 16 vCPUs (AMD EPYC).", "r²SCAN+rVV10 relaxation of a slab in our DFT code (70 atoms): 170 s on 16 vCPUs (AMD EPYC).", "r²SCAN+rVV10 single point of a slab in our DFT code (70 atoms): 106 s on 16 vCPUs (AMD EPYC)."]}